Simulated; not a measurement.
{"property": "nucleation of a metal on a surface: a small cluster, flat against heaped", "metal": "Ag", "atoms": 6, "substrate": "monolayer 1T-HfS₂", "series": ["Ag clusters on monolayer 1T-HfS₂, by the number of atoms", "Clusters of 6 atoms on monolayer 1T-HfS₂, by the metal", "Clusters of 6 Ag atoms, by the substrate"], "slab": "It's one free-standing layer. Its cell has 48 atoms.", "method": "Plane-wave PAW DFT in our DFT code, with a dipole correction, a 2×2 k-mesh and 0.03 eV of Gaussian smearing, from which the energies are extrapolated to none. r²SCAN+rVV10 (cutoff 450 eV) chose the structures. PBEsol (420 eV) and rev-vdW-DF2 (420 eV) relaxed those again wherever they give a value, with no wider search. Each of these has its own lattice constant. HSE06+D3(BJ) (420 eV) gives single points on r²SCAN+rVV10's structures. In our DFT code each final energy had a search for lower electronic states with collinear spins, which doesn't try every magnetic order. There is no spin–orbit, zero-point or thermal term, and no vibrations were calculated. The free atom is in each method's lowest state, which needn't be the real atom's.", "search": "The learned potentials PET-MAD-S v1.6.0 and PET-OMat-S v1.0.0 (with D3) and a third one relaxed 522 random, grown and altered starts, and any that split or came within 4.3 Å of its periodic image was dropped. r²SCAN+rVV10 at 450 eV on a 1×1 k-mesh shifted off Γ began to relax 16 of their low structures, and went on with 5, of which 3 had the full settings. A potential also chose some of the relaxations' steps, but every structure here ends on DFT's own forces (at most 0.06 eV/Å, or 0.08 in the other relaxed methods).", "definitions": "A cluster is heaped if an atom sits on top of others, or stands over 1.2 Å above one and clearly further from the slab, so an upright one counts. Any other is called flat, and can be tilted, puckered or even three-dimensional. Either may be a saddle. One under which a bond of the slab has parted counts apart, as reacted. Reactions, alloying and defects weren't searched for. But for their difference, the energies are of the lower of flat and heaped, and a positive binding is a gain.", "known_errors": "This method missed our own marks against measurements. In r²SCAN+rVV10, dimers' binding on metals had a median error of 47% (0.09 eV; always guessing the measured median gives 34%), too strong in 6 of 14, with the right sign in 10 of 11 changes over 0.1 eV. Lone atoms' binding, nearly all on metals, had a median error of 26% (0.53 eV; always guessing the measured median gives 15%), too strong in 21 of 26, with the right sign in 48 of 62 changes over 0.1 eV. Whether the flat cluster of six is the lower gave the observed wetting in 50 of 59 pairs, and wrongly said 'wets' in 9 and 'does not wet' in 0, while guessing that metals alone are wetted gets 50. No nitride, silica or passivated face was among these. A search of twice the effort from another seed, on 25 random pairs of this sort, ended over 0.1 eV lower for 8 of 129 structures and as much higher for 1 (by at most 1.2 eV, or 11% of that one's binding against free atoms). It found 6 forms that the first hadn't, and missed 3. With a denser mesh (and a metal one layer thicker) or a wider sheet, the binding per atom of 12 clusters of four against free atoms moved by at most 0.09 eV (2%). Heaped less flat moved by at most 0.11 eV (10% of its mean size), but for one case whose new search missed the lowest heap, by 2.0 eV.", "doubts": ["Some of these results are doubtful; see the notes after them."], "energies_eV": {"heaped less flat, for the whole cluster (positive if flat is lower)": {"r²SCAN+rVV10": -0.46, "PBEsol": -0.6, "rev-vdW-DF2": -0.31, "HSE06+D3(BJ)": -0.4}, "binding per atom, against lone adatoms": {"r²SCAN+rVV10": 0.55, "PBEsol": 0.39, "rev-vdW-DF2": 0.5, "HSE06+D3(BJ)": 0.5}, "binding of the last atom, against a lone adatom": {"r²SCAN+rVV10": 1.02, "PBEsol": 0.88, "rev-vdW-DF2": 0.82}, "energy per atom over the bulk metal": {"r²SCAN+rVV10": 1.14, "PBEsol": 1.01, "rev-vdW-DF2": 0.96}, "binding per atom, against free atoms": {"r²SCAN+rVV10": 2.04, "PBEsol": 2.08, "rev-vdW-DF2": 1.81, "HSE06+D3(BJ)": 1.89}, "binding against two clusters, of 4 and 2 atoms": {"r²SCAN+rVV10": 1.61, "PBEsol": 1.34, "rev-vdW-DF2": 1.42, "HSE06+D3(BJ)": 1.47}, "binding against two clusters, of 3 and 3 atoms": {"r²SCAN+rVV10": 0.92, "PBEsol": 0.83, "rev-vdW-DF2": 0.66}}, "agreement_on_the_sign": {"heaped less flat, for the whole cluster (positive if flat is lower)": "all 4 methods agree", "binding per atom, against lone adatoms": "all 4 methods agree"}, "structures_in_r²SCAN+rVV10": {"surface_cell_ang": [[14.53, 0.0], [7.27, 12.59]], "flat": {"shape": "planar", "raised_atoms": 0, "distances_between_neighbours_ang": [2.68, 2.68, 2.69, 2.69, 2.69, 2.69, 2.74, 2.74, 2.74], "each_atom's_nearest_in_the_slab_ang": ["S 2.72", "S 2.77", "S 2.78", "S 2.54", "S 2.54", "S 2.54"], "heights_over_the_clean_slab's_highest_atom_but_H_ang": [2.66, 2.72, 2.72, 2.27, 2.28, 2.29], "largest_move_of_a_slab_atom_but_H_ang": 0.04, "bader_charge_e": 0.67, "atoms'_Hirshfeld_moments_muB": [0.0, 0.0, 0.0, 0.0, 0.0, 0.0], "moment_of_the_cell_muB": 0.0, "highest_filled_and_lowest_empty_level_on_the_mesh_from_the_vacuum_eV": [-5.0, -4.81], "binding_within_the_cluster_lifted_off_and_frozen_eV": 9.38, "binding_of_that_frozen_cluster_to_the_slab_eV": 2.37, "distance_to_its_periodic_image_ang": 9.2, "atoms_from_its_middle_ang": ["Ag 0.00 -1.58 0.17", "Ag 1.37 0.78 0.23", "Ag -1.37 0.79 0.23", "Ag -2.66 -1.52 -0.22", "Ag 0.00 3.06 -0.21", "Ag 2.66 -1.53 -0.20"], "nearest_slab_atoms_ang": ["S -0.01 4.17 -2.49", "S -3.63 -2.11 -2.49", "S 3.61 -2.10 -2.49", "S -0.01 -2.10 -2.50", "S 1.80 1.03 -2.50", "S -1.82 1.03 -2.50"]}, "heaped": {"shape": "three-dimensional", "raised_atoms": 2, "distances_between_neighbours_ang": [2.67, 2.69, 2.69, 2.71, 2.72, 2.72, 2.75, 2.83, 2.86, 2.95], "each_atom's_nearest_in_the_slab_ang": ["S 2.56, S 2.78, S 2.87", "S 2.57", "S 3.71", "S 2.51", "S 4.11", "S 2.61, S 2.70, S 2.99"], "heights_over_the_clean_slab's_highest_atom_but_H_ang": [1.72, 2.08, 3.5, 1.94, 3.88, 1.75], "largest_move_of_a_slab_atom_but_H_ang": 0.23, "bader_charge_e": 1.13, "atoms'_Hirshfeld_moments_muB": [0.0, 0.0, 0.0, 0.0, 0.0, 0.0], "moment_of_the_cell_muB": 0.0, "work_function_eV": 4.09, "binding_within_the_cluster_lifted_off_and_frozen_eV": 8.33, "binding_of_that_frozen_cluster_to_the_slab_eV": 3.88, "distance_to_its_periodic_image_ang": 10.4, "atoms_from_its_middle_ang": ["Ag 0.37 1.99 -0.76", "Ag -0.19 -2.44 -0.40", "Ag 0.49 -0.24 1.03", "Ag -1.71 0.08 -0.54", "Ag -1.18 1.91 1.41", "Ag 2.23 -1.30 -0.73"], "nearest_slab_atoms_ang": ["S -3.29 -0.15 -2.48", "S 2.04 2.93 -2.45", "S -1.49 -3.26 -2.47", "S 3.85 -0.20 -2.44", "S 2.10 -3.30 -2.54", "S -1.51 2.96 -2.56", "S 0.28 -0.14 -2.68", "Hf 2.13 -1.23 -4.10", "Hf 0.29 1.96 -4.14"]}}, "states_in_HSE06+D3(BJ)": {"flat": {"moment_of_the_cell_muB": 0.0, "highest_filled_and_lowest_empty_level_on_the_mesh_from_the_vacuum_eV": [-4.99, -4.67]}, "heaped": {"moment_of_the_cell_muB": 1.0, "work_function_eV": 3.89}, "clean slab": {"band_edges_from_the_vacuum_on_a_3x3_mesh_through_Gamma_eV": [-7.02, -4.89]}, "D3's_part_of_heaped_less_flat_which_can_jump_with_coordination_eV": -0.01}, "lone_adatom": {"binding_against_the_free_atom_eV": {"r²SCAN+rVV10": 1.48, "PBEsol": 1.7, "rev-vdW-DF2": 1.31, "HSE06+D3(BJ)": 1.39}, "in_r²SCAN+rVV10": {"each_atom's_nearest_in_the_slab_ang": ["S 2.56, S 2.56, S 2.56"], "heights_over_the_clean_slab's_highest_atom_but_H_ang": [1.45], "largest_move_of_a_slab_atom_but_H_ang": 0.16, "bader_charge_e": 0.54, "atoms'_Hirshfeld_moments_muB": [0.0], "moment_of_the_cell_muB": 0.0, "work_function_eV": 4.6}}, "free_atom's_unpaired_electrons": {"r²SCAN+rVV10": 1.0, "PBEsol": 1.0, "rev-vdW-DF2": 1.0, "HSE06+D3(BJ)": 1.0, "r²SCAN+rVV10 in VASP": 1.0}, "bulk_metal_cohesive_energy_eV": {"r²SCAN+rVV10": 3.17, "PBEsol": 3.09, "rev-vdW-DF2": 2.77}, "clean_slab_in_r²SCAN+rVV10": {"band_edges_from_the_vacuum_on_a_3x3_mesh_through_Gamma_eV": [-6.71, -5.08]}, "other_runs": "Those of the lone adatom, the clean slab and the other references are in this pair's record of two atoms, and each smaller cluster's in its own.", "notes_on_the_results": {"doubts": ["The program questioned the state or energy of the lone adatom in HSE06+D3(BJ) (excitonic_instability) and the heaped cluster in HSE06+D3(BJ) (excitonic_instability)."]}, "run_times": ["relaxations with a learned potential, and not DFT, 5 runs (54 atoms): 1 to 20 s each on one shared H100.", "search for a cluster's structures on the learned potential PET-MAD-S v1.6.0 (54 atoms): 314 s on 8 vCPUs (AMD EPYC).", "search for a cluster's structures on the learned potential PET-OMat-S v1.0.0 (54 atoms): 273 s on 8 vCPUs (AMD EPYC).", "r²SCAN+rVV10 points of a first look at a cluster, in our DFT code, 6 runs (54 atoms): 173 to 274 s each on 8 vCPUs (AMD EPYC 9755, Intel Xeon).", "r²SCAN+rVV10 points of a first look at a cluster (first steps chosen on PET-MAD-S v1.6.0, corrected to them), in our DFT code, 4 runs (54 atoms): 167 to 440 s each on 8 vCPUs (AMD EPYC 9755).", "r²SCAN+rVV10 points of a first look at a cluster (first steps chosen on PET-OMat-S v1.0.0, corrected to them), in our DFT code, 6 runs (54 atoms): 181 to 502 s each on 8 vCPUs (AMD EPYC 9755, Intel Xeon).", "r²SCAN+rVV10 points that relax a cluster, in our DFT code, 3 runs (54 atoms): 36 to 65 s each on 8 vCPUs (AMD EPYC 9755, Intel Xeon).", "r²SCAN+rVV10 points that relax a cluster (first steps chosen on PET-OMat-S v1.0.0, corrected to them), in our DFT code (54 atoms): 157 s on 8 vCPUs (AMD EPYC 9755).", "r²SCAN+rVV10 points that relax a cluster, with the search for lower states, in our DFT code, 2 runs (54 atoms): 434 to 537 s each on 16 vCPUs (Intel Xeon, Intel Xeon 6975P-C).", "r²SCAN+rVV10 points that relax a cluster, with the search for lower states (first steps chosen on PET-MAD-S v1.6.0, corrected to them), in our DFT code (54 atoms): 255 s on 16 vCPUs (AMD EPYC).", "PBEsol points that relax a cluster, with the search for lower states, in our DFT code (54 atoms): 210 s on 16 vCPUs (Intel Xeon).", "rev-vdW-DF2 points that relax a cluster, with the search for lower states, in our DFT code (54 atoms): 484 s on 16 vCPUs (Intel Xeon).", "HSE06+D3(BJ) single point of a cluster on its slab, with the search for lower states, in our DFT code, 2 runs (54 atoms): 1,307 to 5,866 s each on 32 vCPUs (AMD EPYC 9755, Intel Xeon).", "r²SCAN+rVV10 single points of a cluster lifted off its slab, with the search for lower states, in our DFT code, 2 runs (6 atoms): 46 to 113 s each on 8 vCPUs (AMD EPYC 9755).", "PBEsol points that relax a cluster, with the search for lower states (first steps chosen on PET-MAD-S v1.6.0, corrected to them), in our DFT code (54 atoms): 138 s on 16 vCPUs (AMD EPYC).", "rev-vdW-DF2 points that relax a cluster, with the search for lower states (first steps chosen on PET-MAD-S v1.6.0, corrected to them), in our DFT code (54 atoms): 182 s on 16 vCPUs (AMD EPYC)."]}